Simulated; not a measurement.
{"series": "N replaced by 3 Cl, on bare TiN(100)", "what_changes": "the coverage", "about": "These values are gathered from the members' own records, and the series may have further members that aren't given here. A pair of members is compared in the methods that have both. The methods disagree on it if two put it in opposite orders, each by more than any stated margin, and it's otherwise too close to tell if one is within that margin. Signs are counted likewise. A percentage is null where the mean size is within the margin. Agreement between methods doesn't show that they're right.", "quantities": [{"quantity": "the mean energy of N(surface) + 3 HCl(g) → 3 Cl(surface) + NH₃(g), in eV", "methods_and_checks": ["r²SCAN+rVV10, on the lowest structures that a search on learned potentials and DFT's relaxations found. A mean or a change counts from the starting surface. RPBE and rev-vdW-DF2 are single points on the r²SCAN+rVV10 structures and lattice, and of those only rev-vdW-DF2 has dispersion. The cell keeps the untreated lattice, so a modified layer can be strained. Energies have no zero-point, thermal or spin–orbit terms, and none is a barrier. These values haven't been checked against measurements."], "members": [{"member": "1.4 per nm², or 1/8 for each (1×1) cell of the unreconstructed face", "note": "The added atoms lie on the surface, and break none of its back bonds.", "r²SCAN+rVV10": -3.68, "RPBE": -2.62, "rev-vdW-DF2": -3.25}, {"member": "2.8 per nm², or 1/4 for each (1×1) cell of the unreconstructed face", "note": "Back bonds broken in the cell, besides those of the atoms that were exchanged: 3. Added atoms that lie beneath a neighbour: 0. Atoms other than H, N, O, S and halogens that lie over 1.2 Å from the starting places that they best match: 1 Ti (up to 5.2 Å; 1 lifted by over 1.5 Å, and at most 2.2). New bonds among the surface's own atoms: 1 Ti–N.", "r²SCAN+rVV10": -3.25, "RPBE": -1.93, "rev-vdW-DF2": -2.82}, {"member": "5.6 per nm², or 1/2 for each (1×1) cell of the unreconstructed face", "note": "Back bonds broken in the cell, besides those of the atoms that were exchanged: 4. Added atoms that lie beneath a neighbour: 5. Atoms other than H, N, O, S and halogens that lie over 1.2 Å from the starting places that they best match: 2 Ti (up to 6.2 Å; 2 lifted by over 1.5 Å, and at most 4.1).", "r²SCAN+rVV10": -2.27, "RPBE": -1.08, "rev-vdW-DF2": -1.85}], "agreement": {"margin": 0.03, "all methods": {"on_each_member's_sign": {"agree": 3, "disagree": 0}, "on_each_pair's_order": {"agree": 3, "disagree": 0}}, "RPBE against r²SCAN+rVV10": {"on_each_member's_sign": {"agree": 3, "disagree": 0}, "on_each_pair's_order": {"agree": 3, "disagree": 0}, "mean_difference": 1.19, "mean_absolute_difference_as_percent_of_the_mean_size": 38.8, "mean_absolute_difference_in_changes_between_members_as_percent_of_their_mean_size": 18.4}, "rev-vdW-DF2 against r²SCAN+rVV10": {"on_each_member's_sign": {"agree": 3, "disagree": 0}, "on_each_pair's_order": {"agree": 3, "disagree": 0}, "mean_difference": 0.427, "mean_absolute_difference_as_percent_of_the_mean_size": 13.9, "mean_absolute_difference_in_changes_between_members_as_percent_of_their_mean_size": 0.7}}}, {"quantity": "the change of the work function, in eV", "methods_and_checks": [{"for": ["1.4 per nm², or 1/8 for each (1×1) cell of the unreconstructed face"], "about": "r²SCAN+rVV10, on the lowest structures that a search on learned potentials and DFT's relaxations found. A mean or a change counts from the starting surface. RPBE and rev-vdW-DF2 are single points on the r²SCAN+rVV10 structures and lattice, and of those only rev-vdW-DF2 has dispersion. The cell keeps the untreated lattice, so a modified layer can be strained. Energies have no zero-point, thermal or spin–orbit terms, and none is a barrier. These values haven't been checked against measurements."}, {"for": ["2.8 per nm², or 1/4 for each (1×1) cell of the unreconstructed face", "5.6 per nm², or 1/2 for each (1×1) cell of the unreconstructed face"], "about": "r²SCAN+rVV10, on the lowest structures that a search on learned potentials and DFT's relaxations found. A mean or a change counts from the starting surface. RPBE and rev-vdW-DF2 are single points on the r²SCAN+rVV10 structures and lattice, and of those only rev-vdW-DF2 has dispersion. The cell keeps the untreated lattice, so a modified layer can be strained. Energies have no zero-point, thermal or spin–orbit terms, and none is a barrier. These values haven't been checked against measurements. A rebuilt layer's shift of levels depends on the structure that its search ended in, which all the methods share. In 76 such layers a second search moved it by a mean 22% (0.24 eV) in r²SCAN+rVV10, and by up to 2 eV, with a change of sign. It moved 78 plain overlayers' shifts by a mean 4%, and seven of those by 0.05 to 0.5 eV."}], "members": [{"member": "1.4 per nm², or 1/8 for each (1×1) cell of the unreconstructed face", "r²SCAN+rVV10": 2.33, "RPBE": 2.32, "rev-vdW-DF2": 2.11}, {"member": "2.8 per nm², or 1/4 for each (1×1) cell of the unreconstructed face", "r²SCAN+rVV10": 1.84, "RPBE": 1.87, "rev-vdW-DF2": 1.64}, {"member": "5.6 per nm², or 1/2 for each (1×1) cell of the unreconstructed face", "r²SCAN+rVV10": 2.96, "RPBE": 2.72, "rev-vdW-DF2": 2.36}], "agreement": {"margin": 0.03, "all methods": {"on_each_member's_sign": {"agree": 3, "disagree": 0}, "on_each_pair's_order": {"agree": 3, "disagree": 0}}, "RPBE against r²SCAN+rVV10": {"on_each_member's_sign": {"agree": 3, "disagree": 0}, "on_each_pair's_order": {"agree": 3, "disagree": 0}, "mean_difference": -0.0733, "mean_absolute_difference_as_percent_of_the_mean_size": 3.9, "mean_absolute_difference_in_changes_between_members_as_percent_of_their_mean_size": 24.1}, "rev-vdW-DF2 against r²SCAN+rVV10": {"on_each_member's_sign": {"agree": 3, "disagree": 0}, "on_each_pair's_order": {"agree": 3, "disagree": 0}, "mean_difference": -0.34, "mean_absolute_difference_as_percent_of_the_mean_size": 14.3, "mean_absolute_difference_in_changes_between_members_as_percent_of_their_mean_size": 35.7}}}, {"quantity": "the energy to take off TiCl₄(g), in eV", "methods_and_checks": ["r²SCAN+rVV10. Each value is one local removal from the lowest structure that a search found, with ligands from within 5 Å. What stays behind was only relaxed, so a value is an upper bound, and can jump by several eV between members with the atom that was within reach and how well its hole heals. All the methods share those structures, so their agreement doesn't make such a jump a trend in etching. None has been checked against a measurement. RPBE and rev-vdW-DF2 are single points on the r²SCAN+rVV10 structures and lattice, and of those only rev-vdW-DF2 has dispersion. The cell keeps the untreated lattice, so a modified layer can be strained. Energies have no zero-point, thermal or spin–orbit terms, and none is a barrier."], "members": [{"member": "2.8 per nm², or 1/4 for each (1×1) cell of the unreconstructed face", "note": "Bonds cut: 1 Ti–N and 4 Ti–Cl. It had 4 of its 4 ligands already.", "r²SCAN+rVV10": 3.45, "RPBE": 0.77, "rev-vdW-DF2": 2.94}, {"member": "5.6 per nm², or 1/2 for each (1×1) cell of the unreconstructed face", "note": "Bonds cut: 3 Ti–N and 6 Ti–Cl. It had 3 of its 4 ligands, but by the net change it left 1 of those behind, and took 2 from other atoms. With the rest in its lowest known form it would be 0.89 eV in r²SCAN+rVV10.", "r²SCAN+rVV10": 2.65, "RPBE": 0.51, "rev-vdW-DF2": 2.16}], "agreement": {"margin": 0.03, "all methods": {"on_each_member's_sign": {"agree": 2, "disagree": 0}, "on_each_pair's_order": {"agree": 1, "disagree": 0}}, "RPBE against r²SCAN+rVV10": {"on_each_member's_sign": {"agree": 2, "disagree": 0}, "on_each_pair's_order": {"agree": 1, "disagree": 0}, "mean_difference": -2.41, "mean_absolute_difference_as_percent_of_the_mean_size": 79.0, "mean_absolute_difference_in_changes_between_members_as_percent_of_their_mean_size": 67.5}, "rev-vdW-DF2 against r²SCAN+rVV10": {"on_each_member's_sign": {"agree": 2, "disagree": 0}, "on_each_pair's_order": {"agree": 1, "disagree": 0}, "mean_difference": -0.5, "mean_absolute_difference_as_percent_of_the_mean_size": 16.4, "mean_absolute_difference_in_changes_between_members_as_percent_of_their_mean_size": 2.5}}}]}